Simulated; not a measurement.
{"formula": "Pb2SbAt", "space_group": "R-3m", "property": "orbital make-up of the electronic states", "method": {"name": "r²SCAN+rVV10, with Löwdin's projections of the states", "program": "our DFT code", "known_error": "In our tests on 61 crystals, our DFT code and VASP agreed within 0.05 eV on a centre and 1 point on a share nine times in ten, but another choice of orbitals often changes a share by 10 to 60% of itself, and typically moves a centre by 0.1 eV, or by 0.3 for an early metal's d and 0.7 for a metal's p."}, "notes": ["Our DFT code projects the states on free atoms' orbitals, made orthogonal by Löwdin's method, and our own script averages over energy, so counts and shares are approximate.", "A shell's centre is the mean energy of the middle 80% of its filled states, over all its element's atoms, and its marks are the means around their 10% and 90% points. Its count includes its share of the bonds, so a formally empty shell has one too.", "Energies are from the Fermi level, and states are counted down to −17 eV. A shell may have gaps between its marks, so its centre is a mean and needn't be a level. Weight in a distant band can pull a mark far out, and the centre too.", "Densities of states are of both spins, and are converged to about 5%, except beside narrow peaks and in dips. Those at the Fermi level are averaged over about 0.1 eV, so beside a steep edge they take in its tail.", "The rest of the states lies in shells that aren't named, such as most elements' outer s, or in no orbital, as between the atoms.", "These states are calculated without spin–orbit coupling, which would split At 6p, Pb 6p and Sb 5p.", "The remaining notes are on the crystal's structure and ground state.", "Nearly all the compounds of At from which the hull is built are copies of like elements' compounds, so a missing competing phase is likelier than usual.", "Spin–orbit coupling, left out unless a result names it, is strong in At. In our r²SCAN tests it raised four astatides' formation energies by 0.2 eV per At atom, lowered KAtF₄'s by as much, and narrowed the astatides' gaps by up to 0.9 eV."], "caution": "The crystal's structure or ground state is in some doubt; see the notes after the results.", "structure": {"cell": {"a": 4.617, "c": 23.668}, "sites": [["Pb", "6c", 0, 0, 0.2642], ["Sb", "3a", 0, 0, 0], ["At", "3b", 0, 0, 0.5]], "relaxed_in": "r²SCAN+rVV10", "starting_structure": "a guess, made by putting other elements into another crystal's structure, with its cell estimated from like compounds, by learned potentials and a fit to DFT's volumes"}, "values": {"filled_shells": {"Pb 6s": {"electrons_per_atom": 1.9, "centre_eV": -8.62, "lower_mark_eV": -10.8, "upper_mark_eV": -3.4}, "Pb 6p": {"electrons_per_atom": 1.9, "centre_eV": -3.63, "lower_mark_eV": null, "upper_mark_eV": -1.5}, "Sb 5s": {"electrons_per_atom": 1.6, "centre_eV": -9.42, "lower_mark_eV": -11.5, "upper_mark_eV": -6.6}, "Sb 5p": {"electrons_per_atom": 3.6, "centre_eV": -2.7, "lower_mark_eV": -7.5, "upper_mark_eV": -1.2}, "At 6p": {"electrons_per_atom": 5.2, "centre_eV": -3.35, "lower_mark_eV": -4.8, "upper_mark_eV": -1.9}}, "states_at_the_fermi_level_per_eV_per_atom": 0.007, "mean_states_per_eV_per_atom_in_ranges_from_the_fermi_level": {"−1.5 to 0 eV": 0.26, "−0.3 to 0 eV": 0.009, "0 to 0.3 eV": 0.044, "0 to 1.5 eV": 0.6}, "shares_at_the_fermi_level_percent": {"Pb 6p": 68, "Sb 5s": 16, "Sb 5p": 4, "At 6p": 1, "Pb 6s": 1, "the rest": 9}, "states_at_the_fermi_level_per_eV_per_atom_of_its_element": {"Pb 6s": 0.0, "Pb 6p": 0.01, "Sb 5s": 0.005, "Sb 5p": 0.001, "At 6p": 0.0}}, "ground_state": {"method": "r²SCAN+rVV10", "program": "our DFT code", "energy_above_hull_meV_per_atom": 0, "magnetic_order": "none"}, "notes_on_the_results": {"notes": ["Part of Pb 6p lies far down, among the s bands, which pull its lower mark down to −9.4 eV, so that isn't given as a value.", "Within 1.5 eV of the Fermi level the density of states, per eV and atom and averaged over about 0.1 eV, is highest (0.98) at +1.30 eV. Within 1.5 eV of the Fermi level it is lowest (0.003) at −0.10 eV.", "The remaining notes are on the crystal's structure and ground state.", "The ground state's bands, in r²SCAN+rVV10, touch or overlap only slightly, and that functional can close a real gap.", "Spin–orbit coupling takes the ground state's density of states at the Fermi level from 0.01 to 0.04 per eV per atom."]}, "run_times": {"this_property": ["Our DFT code, r²SCAN+rVV10 single point with density of states (4 atoms, 9×9×9 k-mesh, 17×17×17 k-mesh for the density of states): 11 s on 16 vCPUs (AMD EPYC)."]}}